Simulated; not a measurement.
{"formula": "EuZn(OH)4·H2O", "space_group": "P-1", "property": "magnetic ground state among collinear orders", "method": {"name": "r²SCAN", "program": "dft", "known_error": "On compounds whose moments are Eu's in our tests, it told rightly whether a magnet has a net moment or is an antiferromagnet in 40 of 65, gave a net moment to 25 of the 51 antiferromagnets, and gave moments to all 6 that have no magnetic order. Its competing phases and elements may have used any of our builds. Put on one zero, their energies agreed within 0.13 meV per atom in nine of ten, but about one magnetic run in fifty ended in another state."}, "notes": ["The moments are spins alone, and a site's is that within a sphere whose radius is about 0.4 of its atom's shortest bond.", "The polarisation is averaged over about 0.1 eV.", "r²SCAN can make the volume of a compound of divalent Eu 5% too small.", "r²SCAN can choose the wrong magnetic order in a metal."], "caution": "Some of these results are doubtful; see the notes after them.", "values": {"magnetic_order": "ferromagnetic", "kind_of_order_is_decided_in_this_method": false, "net_moment_μB_per_formula_unit": 6.93, "magnetisation_T": 0.63, "site_moments_μB": {"Eu": 6.71}, "spin_polarisation_at_fermi_level_percent": 90, "list_of_orders": [{"order": "parallel spins", "energy_meV_per_magnetic_atom": 0}, {"order": "spins opposed in none of the Eu–Eu pairs at 3.98 Å, none at 5.48 Å and all at 5.60 Å", "energy_meV_per_magnetic_atom": 0.2}, {"order": "spins opposed in none of the Eu–Eu pairs at 3.98 Å, all at 5.48 Å and none at 5.60 Å", "energy_meV_per_magnetic_atom": 0.3}, {"order": "spins opposed in none of the Eu–Eu pairs at 3.98 Å, all at 5.48 Å and all at 5.60 Å", "energy_meV_per_magnetic_atom": 0.4}, {"order": "spins opposed in all of the Eu–Eu pairs at 3.98 Å, none at 5.48 Å and all at 5.60 Å", "energy_meV_per_magnetic_atom": 1.0}]}, "structure": {"cell": {"a": 6.195, "b": 6.305, "c": 7.637, "alpha": 90.66, "beta": 113.16, "gamma": 108.13}, "sites": [["Eu", "2i", 0.1846, 0.4076, 0.2472], ["Zn", "2i", 0.1355, 0.2402, 0.727], ["O", "2i", 0.171, 0.9644, 0.8341], ["O", "2i", 0.2106, 0.4854, 0.933], ["O", "2i", 0.2156, 0.7822, 0.3949], ["O", "2i", 0.3493, 0.3286, 0.5917], ["O", "2i", 0.3861, 0.1051, 0.2092], ["H", "2i", 0.2987, 0.0423, 0.0678], ["H", "2i", 0.3072, 0.9379, 0.8153], ["H", "2i", 0.297, 0.8085, 0.534], ["H", "2i", 0.3252, 0.9825, 0.2773], ["H", "2i", 0.364, 0.6025, 0.9496], ["H", "2i", 0.3951, 0.1989, 0.5746]], "relaxed_in": "r²SCAN", "starting_structure": "a guess, made by putting other elements into another crystal's structure, and relaxing or resizing it with learned potentials"}, "ground_state": {"method": "r²SCAN", "program": "dft", "energy_above_hull_meV_per_atom": 0}, "notes_on_the_results": {"notes": ["By their coarse meshes of k-points, the list's energies can be several meV off.", "The magnetic order is undecided, since the lowest states are too close to rank with confidence. One of them has opposed spins and no net moment, and the values are for another.", "This is the lowest state found from 16 collinear starts. The list's distances and energies, per Eu, are from rougher runs with fewer k-points, on the structure relaxed from parallel spins. With the full k-points, and relaxed only where that promised a gain, the best other state lies 0.2 meV per Eu higher. The list leaves out further states, from +1.1 up.", "r²SCAN puts europium's filled 4f states too high, which often closes a gap, and then makes its magnetic order and spin polarisation unreliable. In that functional the crystal's electrons nearly fill whole bands, so the real one may well be a semiconductor."]}}